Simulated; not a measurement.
{"property": "cleavage with guests", "host": "Rh", "host_structure": "fcc", "plane": "(1 1 1)", "guest": "F between sites", "coverage": "4.0 per nm², which is 1 in 4 of the plane's own cells", "series": ["The cleavage of fcc Rh on (1 1 1), with guests between sites, 1 in 4 cells", "The cleavage of fcc Rh on (1 1 1), with F between sites"], "definition": "The guests lie in an ordered sheet at the cut. The work of separation is the energy to part the crystal at a cut, per unit area, and so is the sum of the two new faces' energies. The rigid one moves the two sides apart with no atom relaxed, and the traction is its slope with the opening. The relaxed work's change for each guest is the guest's energy on the new face less that in the crystal, which is the segregation energy in Rice and Wang's theory of embrittlement. A negative one weakens the crystal. The number of guests is fixed, as in a fast fracture, and every cell is neutral. The relaxed work takes them from their lowest form in the crystal to their lowest on a face, and the rigid one parts the crystal as it has relaxed around them. The rigid values are those of one cut. The cut one layer further along, or one that leaves the guests on the other half, can be weaker. Other defects of the same atoms in the crystal, such as a guest on a host atom's site, with that atom pushed out, weren't searched, and may be lower. The z axis is the plane's normal, so a slab's upper face is (1 1 1).", "method": "r²SCAN in VASP 6.6.1 (a patched build), on 28 sites that are 15.4 Å thick, in a cell of 5.37 × 5.37 Å at 60°, with about 12.5 Å of vacuum once they're apart. The learned potential PET-MAD ranked the plane's cuts, of which r²SCAN's lowest was taken, and searched the clean faces for a reconstruction in this cell. It then relaxed the guest from a grid over the faces and from just under them, and from the crystal's empty spheres near the cut, in 133 relaxations. r²SCAN relaxed the lowest forms, and every value and structure here is DFT's. In the crystal the plane's lattice and the cell's lean were held, and its height relaxed on the coarser mesh, so the traction at no opening isn't quite zero. The guest was given no moment of its own in its relaxations. In the guest's relaxations, the host's own atoms were given moments only on a face whose clean form has some. Proposed forms in which a layer peels off, or a whole dense plane of a clean face slides onto other sites, were left out, since in a metastable crystal they begin another phase. The slab's middle, with 4 of its atoms, was held as in the crystal. The rest was relaxed on 25 k-points, and the energy is on 75 k-points, with Methfessel–Paxton smearing of 0.16 eV and, where its faces differ, a dipole correction. A relaxation had that only if the slab has a gap and its two vacuum levels differ by over 1 eV. The closed cell has the same points in the plane, and its cut was opened by lengthening its third vector, with fewer points along that as it opens, which can move the curve's tail by up to 3% of the work. All values are from plane waves to 600 eV and the PAW datasets Rh_sv_GW and F_GW_new. Stresses were corrected for the basis's Pulay stress. Moments, parallel on each face, were tried on any d elements among the atoms that lose bonds. A magnetic state is given if it's over 4 meV lower, so where moments are just setting in, a traction can be too high by a few per cent of the peak. PBEsol, RPBE and r²SCAN+rVV10 repeated the key energies, and the traction at r²SCAN's peak, as single points on its structures, strained to their own lattices, but for r²SCAN+rVV10, which is on r²SCAN's. The other functionals had the starting moments of r²SCAN's magnetic states, and tried no others. Bader's charges are from critic2. Neighbours are listed out to 3.28 Å, or to 1.22 times the nearest one's distance if that is more, and gaps are those on the k-mesh. There is no spin–orbit coupling, zero-point motion or temperature.", "known_errors": "Values of this sort haven't been checked against measurements. In a few tests, a finer k-mesh, a thicker slab or single points in a second code, our DFT code, moved a guest's change in the relaxed work by about 0.01 eV, or under 1% of its cell's work. A harder search of 9 random cases moved none by over 0.01 eV. Those forms are included, but a face, or a guest on a site, may have a lower one too. The changes in the rigid work and the traction depend far more on the guest's form, and on how it lies to the cut: with N in AlN, two equally low forms give the first as 0.0 and −1.0 eV. ", "doubts": ["Some of these results are doubtful; see the notes after them."], "change_in_the_relaxed_work_eV_per_guest": {"r2SCAN": -5.27, "PBEsol": -5.65, "RPBE": -5.18, "r2SCAN+rVV10": -5.42}, "agreement_on_that_change": "The methods agree on the sign. They span 0.47 eV, or 9% of their mean size.", "change_in_the_relaxed_work_percent": {"r2SCAN": -74.3, "PBEsol": -74.6, "RPBE": -88.2, "r2SCAN+rVV10": -65.2}, "change_in_the_rigid_work_eV_per_guest": {"r2SCAN": -3.85, "PBEsol": -4.0, "RPBE": -3.67, "r2SCAN+rVV10": -3.99}, "change_in_the_peak_traction_percent": {"r2SCAN": -48.8, "PBEsol": -47.5, "RPBE": -55.3, "r2SCAN+rVV10": -45.6}, "agreement_on_the_traction's_change": "The methods agree on the sign. They span 9.7 percentage points, or 20% of their mean size.", "relaxed_work_of_separation_J_per_m2": {"with_guests": {"r2SCAN": 1.165, "PBEsol": 1.249, "RPBE": 0.43, "r2SCAN+rVV10": 1.849}, "clean": {"r2SCAN": 4.54, "PBEsol": 4.91, "RPBE": 3.65, "r2SCAN+rVV10": 5.32}}, "peak_traction_GPa": {"with_guests": {"r2SCAN": 17.7, "PBEsol": 19.9, "RPBE": 13.3, "r2SCAN+rVV10": 20.2}, "clean": {"r2SCAN": 34.5, "PBEsol": 37.8, "RPBE": 29.8, "r2SCAN+rVV10": 37.1}}, "cut": {"bonds_broken_in_the_cell": "12 Rh–Rh of 2.69 Å", "outermost_atoms": "4 Rh on both faces", "gap_between_its_atomic_planes_ang": 2.19}, "perfect_crystal_r2SCAN": {"space_group": "Fm-3m (225)", "conventional_cell_to_which_the_indices_refer": {"a_ang": 3.8}, "atoms": [{"element": "Rh", "neighbours_ang": "12 Rh at 2.687", "bader_charge_e": 0.0}]}, "guest_in_the_crystal_r2SCAN": {"distance_from_the_cut's_middle_ang": 0.15, "neighbours_ang": "1 Rh at 1.928, 3 Rh at 2.054, 6 Rh at 3.081, 3 Rh at 3.225", "bader_charge_e": -0.66, "expansion_along_the_normal_ang": 0.6, "starts_on_the_coarser_mesh": [{"start": "one of the search's", "ended": "as the one given"}, {"start": "one of the search's", "energy_eV": 0.0}, {"start": "a shake of the best", "energy_eV": 0.0}], "structure": {"cell_ang": [[5.374, 0.0, 0.0], [2.687, 4.654, 0.0], [-2.687, -1.551, 15.962]], "atoms_ang": ["Rh 1.330 0.775 1.238", "Rh 2.642 1.570 3.605", "Rh 4.017 2.332 5.750", "Rh 5.354 3.107 7.971", "Rh 6.704 3.882 10.165", "Rh 8.041 4.658 12.360", "Rh 9.391 5.537 14.481", "Rh 2.674 3.103 1.238", "Rh 4.017 3.878 3.457", "Rh 5.356 4.652 5.750", "Rh 6.704 5.430 7.948", "Rh 8.045 6.204 10.165", "Rh 9.391 6.981 12.361", "Rh 10.642 7.703 14.481", "Rh 4.017 0.776 1.659", "Rh 5.393 1.570 3.605", "Rh 6.704 2.327 5.809", "Rh 8.054 3.107 7.971", "Rh 9.391 3.878 10.168", "Rh 10.742 4.658 12.360", "Rh 12.079 5.430 14.813", "Rh 5.360 3.103 1.238", "Rh 6.704 3.842 3.605", "Rh 8.052 4.652 5.750", "Rh 9.391 5.422 7.971", "Rh 10.738 6.204 10.165", "Rh 12.079 6.973 12.360", "Rh 13.515 7.703 14.481", "F 1.330 -0.776 15.693"]}}, "guest_on_a_face_r2SCAN": {"face": "upper", "height_over_the_host's_outermost_atom_ang": 1.57, "neighbours_ang": "3 Rh at 2.220", "bader_charge_e": -0.64, "work_function_eV": {"upper_face": 5.87, "lower_face": 5.14}, "starts_on_the_coarser_mesh": [{"start": "one of the search's", "ended": "as the one given"}, {"start": "a shake of the best", "energy_eV": 0.0}], "structure": {"cell_ang": [[5.374, 0.0, 0.0], [2.687, 4.654, 0.0], [0.0, 0.0, 25.7]], "atoms_ang": ["Rh 1.347 0.773 6.300", "Rh 2.687 1.551 8.444", "Rh 4.028 2.328 10.622", "Rh 5.374 3.102 12.832", "Rh 6.715 3.880 15.045", "Rh 8.061 4.652 17.196", "Rh 9.417 5.423 19.387", "Rh 2.687 3.102 6.298", "Rh 4.031 3.878 8.444", "Rh 5.374 4.654 10.618", "Rh 6.718 5.430 12.832", "Rh 8.061 6.205 15.038", "Rh 9.406 6.982 17.196", "Rh 10.749 7.757 19.334", "Rh 4.028 0.773 6.300", "Rh 5.374 1.551 8.448", "Rh 6.720 2.328 10.622", "Rh 8.061 3.102 12.832", "Rh 9.408 3.880 15.045", "Rh 10.749 4.654 17.331", "Rh 12.080 5.423 19.387", "Rh 5.374 3.106 6.300", "Rh 6.718 3.878 8.444", "Rh 8.061 4.651 10.622", "Rh 9.405 5.430 12.832", "Rh 10.749 6.202 15.045", "Rh 12.091 6.982 17.196", "Rh 13.436 7.771 19.387", "F 0.000 1.551 20.962"]}}, "clean_slab_r2SCAN": {"work_function_eV": 5.12, "largest_move_from_the_crystal's_sites_ang": 0.05}, "rigid_opening_with_guests_r2SCAN": {"columns": ["opening_ang", "energy_J_per_m2", "traction_GPa", "largest_moment_muB"], "rows": ["0 | 0.0 | -0.56 | –", "0.25 | 0.251 | 16.2 | –", "0.38 | 0.475 | 17.7 | –", "0.45 | 0.598 | 17.5 | –", "0.65 | 0.922 | 14.9 | 0.49", "0.9 | 1.253 | 11.6 | 0.6", "1.4 | 1.69 | 6.28 | 0.66", "2.2 | 1.995 | 2.07 | 0.68", "apart | 2.126 | – | 0.68"]}, "rigid_opening_clean_r2SCAN": {"columns": ["opening_ang", "energy_J_per_m2", "traction_GPa"], "rows": ["0 | 0.0 | 0.17", "0.25 | 0.437 | 29.2", "0.45 | 1.093 | 34.5", "0.65 | 1.77 | 32.6", "0.9 | 2.513 | 26.8", "1.4 | 3.545 | 15.1", "2.2 | 4.276 | 4.88", "apart | 4.594 | –"]}, "notes_on_the_results": {"doubts": ["From either of two starts, a single point for PBEsol's value kept under half the moments of the state that it repeats, so it may be another magnetic state's.", "From either of two starts, a single point for RPBE's value kept under half the moments of the state that it repeats, so it may be another magnetic state's.", "r²SCAN gave the host's atoms at the faces moments of up to 0.68 μB, though the crystal isn't a magnet. It tends to overstate metals' magnetism."]}, "run_times": ["r²SCAN relaxation of the crystal, in VASP (1 atoms): 168 s on 16 vCPUs (AMD EPYC).", "a search of cuts and their faces on the learned potential PET-MAD (7 atoms): 60 s on 16 vCPUs (Intel Xeon).", "r²SCAN relaxation of a slab, in VASP (7 atoms): 399 s on 16 vCPUs (AMD EPYC).", "r²SCAN trial of moments, in VASP (7 atoms): 632 s on 16 vCPUs (AMD EPYC).", "r²SCAN relaxation of a slab, from a shake, in VASP (7 atoms): 745 s on 16 vCPUs (AMD EPYC).", "a search of faces in a wider cell on the learned potential PET-MAD (28 atoms): 215 s on 16 vCPUs (AMD EPYC).", "r²SCAN relaxation of a slab, in VASP, 2 runs (28 to 29 atoms): 482 to 1,086 s each on 32 vCPUs (AMD EPYC, Intel Xeon).", "r²SCAN trial of moments, in VASP (28 atoms): 1,344 s on 32 vCPUs (AMD EPYC).", "r²SCAN relaxation of a slab, from a shake, in VASP, 2 runs (28 to 29 atoms): 6,677 to 8,477 s each on 32 vCPUs (AMD EPYC, Intel Xeon).", "a search of a guest's sites on the learned potential PET-MAD (28 atoms): 58 s on 16 vCPUs (AMD EPYC).", "r²SCAN single point of the closed cell, in VASP, 3 runs (28 to 29 atoms): 384 to 1,569 s each on 32 vCPUs (AMD EPYC, Intel Xeon).", "r²SCAN single point of a slab, in VASP, 4 runs (28 to 29 atoms): 1,616 to 2,966 s each on 32 vCPUs (AMD EPYC, Intel Xeon).", "r²SCAN single point of a partly opened cut, in VASP, 13 runs (28 to 29 atoms): 842 to 5,171 s each on 32 vCPUs (AMD EPYC, Intel Xeon).", "PBEsol relaxation of the crystal, in VASP (1 atoms): 27 s on 16 vCPUs (AMD EPYC).", "PBEsol single point of the closed cell, in VASP, 2 runs (28 to 29 atoms): 501 to 678 s each on 32 vCPUs (AMD EPYC).", "PBEsol single point of a slab, in VASP, 5 runs (28 to 29 atoms): 475 to 5,686 s each on 32 vCPUs (AMD EPYC, Intel Xeon).", "PBEsol single point of a partly opened cut, in VASP, 2 runs (28 to 29 atoms): 564 to 991 s each on 32 vCPUs (AMD EPYC).", "RPBE relaxation of the crystal, in VASP (1 atoms): 35 s on 16 vCPUs (AMD EPYC).", "RPBE single point of the closed cell, in VASP, 2 runs (28 to 29 atoms): 401 to 588 s each on 32 vCPUs (AMD EPYC).", "RPBE single point of a slab, in VASP, 5 runs (28 to 29 atoms): 646 to 3,492 s each on 32 vCPUs (AMD EPYC, Intel Xeon).", "RPBE single point of a partly opened cut, in VASP, 2 runs (28 to 29 atoms): 758 to 939 s each on 32 vCPUs (AMD EPYC).", "r²SCAN+rVV10 single point of the closed cell, in VASP, 2 runs (28 to 29 atoms): 573 to 969 s each on 32 vCPUs (AMD EPYC, Intel Xeon).", "r²SCAN+rVV10 single point of a slab, in VASP, 4 runs (28 to 29 atoms): 882 to 2,854 s each on 32 vCPUs (AMD EPYC, Intel Xeon).", "r²SCAN+rVV10 single point of a partly opened cut, in VASP, 2 runs (28 to 29 atoms): 1,161 to 1,178 s each on 32 vCPUs (AMD EPYC).", "a search of a guest's sites under the faces on the learned potential PET-MAD (28 atoms): 45 s on 16 vCPUs (Intel Xeon).", "a search of a guest's sites in the crystal on the learned potential PET-MAD (28 atoms): 175 s on 16 vCPUs (AMD EPYC).", "r²SCAN relaxation of the crystal with its guest, in VASP, 2 runs (29 atoms): 1,147 to 13,846 s each on 32 vCPUs (AMD EPYC, Intel Xeon).", "r²SCAN relaxation of the crystal with its guest, from a shake, in VASP (29 atoms): 5,776 s on 32 vCPUs (Intel Xeon)."]}